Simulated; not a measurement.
{"formula": "Tl2Gd3Cu5S8", "space_group": "Cm", "property": "magnetic ground state among collinear orders", "method": {"name": "r²SCAN", "program": "dft", "known_error": "On compounds whose moments are Gd's in our tests, it told rightly whether a magnet has a net moment or is an antiferromagnet in 74 of 88, and gave a net moment to 14 of the 68 antiferromagnets. Its competing phases and elements may have used any of our builds. Put on one zero, their energies agreed within 0.13 meV per atom in nine of ten, but about one magnetic run in fifty ended in another state."}, "notes": ["The moments are spins alone, and a site's is that within a sphere whose radius is about 0.4 of its atom's shortest bond.", "A label such as Gd1 counts that element's sites, in the structure's order.", "The values with spin–orbit coupling rest on a further run, with no atom moved and the spins started along c. All the others leave it out.", "The gap in r²SCAN is typically 20 to 30% too narrow, by our tests."], "caution": "Some of these results are doubtful; see the notes after them.", "structure": {"cell": {"a": 13.824, "b": 3.942, "c": 14.747, "beta": 111.53}, "sites": [["Tl", "2a", 0, 0, 0], ["Tl", "2a", 0.3673, 0, 0.5791], ["Gd", "2a", 0.0288, 0, 0.3997], ["Gd", "2a", 0.1921, 0, 0.7775], ["Gd", "2a", 0.324, 0, 0.1673], ["Cu", "2a", 0.5772, 0, 0.2429], ["Cu", "2a", 0.6525, 0, 0.5842], ["Cu", "2a", 0.7169, 0, 0.9568], ["Cu", "2a", 0.7761, 0, 0.3258], ["Cu", "2a", 0.9761, 0, 0.7918], ["S", "2a", 0.0599, 0, 0.5895], ["S", "2a", 0.3057, 0, 0.9772], ["S", "2a", 0.3738, 0, 0.3657], ["S", "2a", 0.5653, 0, 0.8221], ["S", "2a", 0.6717, 0, 0.4221], ["S", "2a", 0.6825, 0, 0.1492], ["S", "2a", 0.8012, 0, 0.7302], ["S", "2a", 0.9797, 0, 0.2003]], "relaxed_in": "r²SCAN", "starting_structure": "a guess, made by putting other elements into another crystal's structure, and relaxing or resizing it with learned potentials"}, "values": {"magnetic_order": "antiferromagnetic", "kind_of_order_is_decided_in_this_method": false, "net_moment_μB_per_formula_unit": 0.0, "site_moments_μB": {"Gd1": [6.94, -6.94], "Gd2": [6.95, -6.95], "Gd3": [6.95, -6.95]}, "with_spin_orbit": {"sizes_of_spin_moments_μB": {"Gd": 6.92}}, "without_it_on_the_same_k_points": {"sizes_of_spin_moments_μB": {"Gd": 6.95}}, "list_of_orders": [{"order": "the ground state's order (spins opposed in all of the Gd1–Gd1 pairs at 3.94 Å, half of the Gd1–Gd3 pairs at 4.06 Å, all of the Gd1–Gd2 pairs at 5.19 Å, all of the Gd2–Gd3 pairs at 5.35 Å and all of the Gd1–Gd3 pairs at 6.22 Å)", "energy_meV_per_magnetic_atom": -2.1}, {"order": "spins opposed in all of the Gd1–Gd1 pairs at 3.94 Å, half of the Gd1–Gd3 pairs at 4.06 Å, all of the Gd1–Gd2 pairs at 5.19 Å, all of the Gd2–Gd3 pairs at 5.35 Å and none of the Gd1–Gd3 pairs at 6.22 Å", "energy_meV_per_magnetic_atom": -2.1}, {"order": "spins opposed in all of the Gd1–Gd1 pairs at 3.94 Å, half of the Gd1–Gd3 pairs at 4.06 Å, all of the Gd1–Gd2 pairs at 5.19 Å, none of the Gd2–Gd3 pairs at 5.35 Å and all of the Gd1–Gd3 pairs at 6.22 Å", "energy_meV_per_magnetic_atom": -2.0}, {"order": "parallel spins", "energy_meV_per_magnetic_atom": 0}]}, "ground_state": {"method": "r²SCAN", "program": "dft", "energy_above_hull_meV_per_atom": 4}, "notes_on_the_results": {"notes": ["By their coarse meshes of k-points, the list's energies can be several meV off.", "The magnetic order is undecided, since the lowest states are too close to rank with confidence. One of them has a net moment of 7.0 μB per formula unit, and the values are for another. Spins are opposed in all of the Gd1–Gd1 pairs at 3.94 Å and in all of the Gd2–Gd2 pairs at 3.94 Å. The pairs that S bridges at over 140° are Gd–S–Gd at 5.19 Å (150°) and 5.35 Å (153°), all opposed.", "This is the lowest state found from 24 collinear starts. The list's distances and energies, per Gd, are from rougher runs with fewer k-points, on the structure relaxed from parallel spins. With the full k-points, and relaxed only where that promised a gain, this state lies 2.0 meV per Gd below parallel spins. Relaxing this order promised next to no gain, so its structure is the one to which the parallel start relaxed. The gap depends on the order: in r²SCAN and on the same k-points, another state, with a net moment of 7.0 μB per formula unit, has a gap that is 0.17 eV narrower. The list leaves out further states, from −2.0 up."]}}